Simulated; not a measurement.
{"property": "local vibrational modes of a defect", "host": "α-quartz SiO₂", "formula": "SiO2", "defect": "C on a site of O paired with P on a site of Si", "symbol": "C_O–P_Si", "charge": "+1", "space_group_of_the_host": "P3_221", "series": ["Local modes of C on a site of O paired with another defect, in α-quartz SiO₂", "Local modes of C_O–P_Si in α-quartz SiO₂, by charge", "Local modes of C_O–P_Si(+1) across hosts"], "method": "Every value is calculated by DFT, and not measured, in the plane-wave PAW program VASP 6.6.1, and is in the meta-GGA r²SCAN unless it's under another method's name. The cell has 72 sites, on the lattice of r²SCAN in our DFT code, with one mean-value k-point, a cutoff of 500 eV and the PAW files C_GW_new, O_GW_new, P_GW and Si. Its charge has a uniform background, and its forces no correction for that. Each run began with a rough one in PBEsol, from neutral atoms, whose mismatch in charge can set off a BRMIX warning there. The form and spin that it starts from were the lowest at this charge in HSE06, in a search of many sites, shapes and spins in our DFT code, on an earlier build, in which this charge is stable for some Fermi levels. That leaves out states whose carrier spreads into the host's bands. Such a search misses a lower form in about 4% of cases. r²SCAN relaxed that start, and moved each light atom (P#1 and C#2) by ±0.02 Å along three axes. The other force constants began as the perfect supercell's in r²SCAN, with guessed springs for new bonds. Those that a local mode needs were then calculated, by further moves along it, until at least 95% of it lay along calculated moves. That analysis is by our own code. To compare methods, the screened hybrid HSE06 and the GGAs PBEsol and RPBE were each set to relax the defect in that cell, and to move one light atom there along its stiffest axis. All keep that one lattice. Each method's own would change its values. There is no dispersion term, spin–orbit coupling, temperature or zero-point expansion of the lattice.", "lab_check": "For modes of heavier atoms, r²SCAN passed a check against 45 measured lines in semiconductors, with none in an oxide. It found no mode for one. Its harmonic values of the rest were 2.0% off on average and 9% at worst, and its changes between defects in one host were 8% off, with the right sign in 269 of the 270 that were over 3%. HSE06 was about 2% off, and PBEsol and RPBE 3 to 4% too low. Over both H and heavier atoms, 45 isotope shifts were 4.6% off. Most of the measured lines were read in abstracts, reviews and tables, and no mode in a gap of the host's bands was among them.", "known_error": "In 95 defects in oxides, nitrides and other crystals with wide gaps, a cell of about twice this size changed local modes by 0.5% on average and 2.6% at most, but for one that relaxed otherwise. A 2×2×2 k-mesh changed those of about 120 defects by 0.2% on average and 3% at most. Harder PAW files at 950 eV changed 115 defects' modes by 0.5% on average and 7% at most. Moving every atom changed three defects' by at most 0.2%. A mode near a band's edge can count as local in one cell and not in another, and one can be missed if it's weakly localised, above all in a gap, or if it lies mostly on a displaced neighbour. Under 1,000 cm⁻¹ HSE06's values, which come from its forces, are now and then rough. ", "definitions": "A local mode here lies outside the perfect crystal's phonon bands (over 1% above their top, or in a gap and 2.5% clear of them), and has at least 30% of its kinetic energy on the light atoms and their neighbours. The defect's other atoms may have modes of their own, which are given apart, and only where they were calculated and lie over 2% above the bands. The point group is that of the atoms within about 3 Å of the defect, to 0.05 Å. Modes that it makes degenerate are given as one, at their mean, since the cell's shape and its k-points can split them, and can lower the point group too. Wavenumbers are harmonic unless they're called anharmonic, and are for each element's commonest isotope. Whether a mode shows in infrared absorption or Raman scattering isn't calculated. A light atom's force constants and own wavenumbers are with every other atom held, along its three principal axes, and aren't lines of a spectrum. Its quartiles are those of the wavenumbers among which its kinetic energy along that axis is shared once all atoms move. Inside the host's bands these are rough, since they rest mostly on the perfect crystal's force constants, and are no sharp lines. A small v is a vacancy.", "structure_in_r²SCAN": {"shape": "One P lies on a 4-fold site of Si, with 3 O at 1.54 Å and 1 C at 1.71 Å. One C lies on a 2-fold site of O, with 1 P at 1.71 Å and 1 Si at 1.82 Å. Those two atoms are 1.71 Å apart.", "point_group": "C1", "atoms_Å": {"P#1": "0.000 0.000 0.000", "C#2": "0.993 -0.686 1.214", "O#3": "-0.916 -1.074 -0.610", "O#4": "0.889 0.560 -1.123", "O#5": "-0.901 1.088 0.609", "Si#6": "1.580 -2.230 1.989"}, "largest_force_left_eV/Å": 0.006}, "electrons_in_r²SCAN": {"net_spin_μB": 2, "moments_in_the_atoms'_spheres_μB": {"C#2": 0.97, "O#3": 0.05}, "least_gap_within_one_spin_at_the_k_point_eV": 3.33, "energies_of_other_net_spins_above_it_unrelaxed_eV": {"0 μB, with every electron paired (opposed spins weren't tried, and may lie lower)": 1.47, "4 μB": 7.16}}, "top_of_the_host's_phonon_bands_in_r²SCAN": "1226 cm⁻¹, from the force constants of a perfect cell of 144 sites. Those lack the long-range field of the longest longitudinal optical waves, which may lie higher, or in a gap. Without that field a gap among the optical bands can also close, and a mode in it then isn't listed.", "local_modes": "In r²SCAN none was found about P#1 and C#2, whose motion is shared among the host's own modes, or only weakly localised.", "light_atoms_in_r²SCAN": [{"atom": "P#1", "neighbours_Å": {"O#3": 1.537, "O#4": 1.538, "O#5": 1.538, "C#2": 1.712}, "principal_axes": [{"axis": "-0.08 0.80 0.59", "force_constant_eV/Å²": 62.3, "own_wavenumber_cm⁻¹": 740, "quartiles_cm⁻¹": [310, 690, 1090]}, {"axis": "0.73 0.46 -0.51", "force_constant_eV/Å²": 59.3, "own_wavenumber_cm⁻¹": 722, "quartiles_cm⁻¹": [250, 610, 800]}, {"axis": "-0.68 0.39 -0.62", "force_constant_eV/Å²": 52.2, "own_wavenumber_cm⁻¹": 677, "quartiles_cm⁻¹": [260, 600, 770]}]}, {"atom": "C#2", "neighbours_Å": {"P#1": 1.712, "Si#6": 1.825}, "angle_between_them_°": 146, "principal_axes": [{"axis": "-0.48 0.63 -0.61", "force_constant_eV/Å²": 46.1, "own_wavenumber_cm⁻¹": 1022, "quartiles_cm⁻¹": [1100, 1100, 1100]}, {"axis": "0.40 0.78 0.49", "force_constant_eV/Å²": 8.83, "own_wavenumber_cm⁻¹": 447, "quartiles_cm⁻¹": [300, 450, 500]}, {"axis": "0.78 0.00 -0.63", "force_constant_eV/Å²": 4.58, "own_wavenumber_cm⁻¹": 322, "quartiles_cm⁻¹": [190, 310, 390]}]}], "own_wavenumber_of_C#2_along_its_stiffest_axis": {"by_method_cm⁻¹": {"r²SCAN": 1022, "HSE06": 1037, "PBEsol": 1011, "RPBE": 1008}, "methods'_range_as_%_of_their_mean": 2.9}, "bonds_by_method_Å": {"mean from P#1 to O#3, O#4 and O#5": {"r²SCAN": 1.538, "HSE06": 1.533, "PBEsol": 1.549, "RPBE": 1.558}, "C#2–P#1": {"r²SCAN": 1.712, "HSE06": 1.711, "PBEsol": 1.712, "RPBE": 1.716}}, "host_crystal": {"primitive_cell_Å": ["4.9192 0.0000 0.0000", "-2.4596 4.2602 0.0000", "0.0000 0.0000 5.4160"], "supercell_matrices": {"72 sites": [[-1, -2, -1], [1, 2, -1], [2, 0, -1]]}}, "run_times": ["r²SCAN relaxation, force constants and local modes, in VASP, in the small cell (72 atoms): 2,192 s on 16 vCPUs (AMD EPYC).", "HSE06 relaxation and displacements, in VASP, in the small cell (72 atoms): 1,652 s on 32 vCPUs (AMD EPYC).", "PBEsol relaxation and displacements, in VASP, in the small cell (72 atoms): 476 s on 16 vCPUs (AMD EPYC).", "RPBE relaxation and displacements, in VASP, in the small cell (72 atoms): 442 s on 16 vCPUs (Intel Xeon).", "r²SCAN single point at another spin, in VASP, in the small cell, 2 runs (72 atoms): 30 to 227 s each on 16 vCPUs (AMD EPYC, Intel Xeon)."]}